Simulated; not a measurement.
{"property": "local vibrational modes of a defect", "host": "polar orthorhombic HfO₂", "formula": "HfO2", "defect": "Sc on a site of Hf paired with an interstitial H", "symbol": "Sc_Hf–H_i", "charge": "0", "space_group_of_the_host": "Pca2_1", "series": ["Local modes of an interstitial H paired with another defect, in polar orthorhombic HfO₂", "Local modes of Sc_Hf–H_i in polar orthorhombic HfO₂, by charge", "Local modes of Sc_Hf–H_i(0) across hosts"], "method": "Every value is calculated by DFT, and not measured, in the plane-wave PAW program VASP 6.6.1, and is in the meta-GGA r²SCAN unless it's under another method's name. The cell has 96 sites, on the lattice of r²SCAN in our DFT code, with one mean-value k-point, a cutoff of 500 eV and the PAW files H_GW, Hf_sv_GW, O_GW_new and Sc_sv_GW. Each run began with a rough one in PBEsol. The form and spin that it starts from were the lowest at this charge in HSE06, in a search of many sites, shapes and spins in our DFT code, on an earlier build, in which this charge is stable for some Fermi levels. That leaves out states whose carrier spreads into the host's bands. Such a search misses a lower form in about 4% of cases. r²SCAN relaxed that start, and moved the light atom (H#1) by ±0.02 Å along three axes. The other force constants began as the perfect supercell's in r²SCAN, with guessed springs for new bonds. Those that a local mode needs were then calculated, by further moves along it, until at least 95% of it lay along calculated moves. That analysis is by our own code. To compare methods, the screened hybrid HSE06 and the GGAs PBEsol and RPBE were each set to relax the defect in that cell, and to move it there along the highest of those modes, up to three (only the highest of a degenerate set), allowing for a small change in their shape. All keep that one lattice. Each method's own would change its values. A stretch's anharmonic levels solve Schrödinger's equation on r²SCAN's curve along that mode alone. That leaves out its coupling to bends, rotation and the neighbours' own motion, which matters most for H between two atoms or in a strong hydrogen bond. There is no dispersion term, spin–orbit coupling, temperature or zero-point expansion of the lattice.", "lab_check": "For modes of H, r²SCAN passed a check against 43 measured lines, mostly stretches, in Si, Ge, III–V and II–VI compounds and oxides. Taking the anharmonic fundamental where one is given, it was 3.3% off on average and 12% at worst, and its changes between defects in one host were 15% off, with the right sign in all 61 that were over 3%. Ten of those stretches have only a harmonic value, which was 5% too high on average. With the same anharmonic shifts, HSE06 was about 4% off (mostly too high), PBEsol 6% (mostly too low) and RPBE 3%. Over both H and heavier atoms, 45 isotope shifts were 4.6% off. Most of the measured lines were read in abstracts, reviews and tables, and no mode in a gap of the host's bands was among them.", "known_error": "In 95 defects in oxides, nitrides and other crystals with wide gaps, a cell of about twice this size changed local modes by 0.5% on average and 2.6% at most, but for one that relaxed otherwise. A 2×2×2 k-mesh changed those of about 120 defects by 0.2% on average and 3% at most. Harder PAW files at 950 eV changed 115 defects' modes by 0.5% on average and 7% at most. Moving every atom changed three defects' by at most 0.2%. A mode near a band's edge can count as local in one cell and not in another, and one can be missed if it's weakly localised, above all in a gap, or if it lies mostly on a displaced neighbour. Under 1,000 cm⁻¹ HSE06's values, which come from its forces, are now and then rough. ", "definitions": "A local mode here lies outside the perfect crystal's phonon bands (over 1% above their top, or in a gap and 2.5% clear of them), and has at least 30% of its kinetic energy on the light atoms and their neighbours. The defect's other atoms may have modes of their own, which are given apart, and only where they were calculated and lie over 2% above the bands. The point group is that of the atoms within about 3 Å of the defect, to 0.05 Å. Modes that it makes degenerate are given as one, at their mean, since the cell's shape and its k-points can split them, and can lower the point group too. Wavenumbers are harmonic unless they're called anharmonic, and are for each element's commonest isotope. Whether a mode shows in infrared absorption or Raman scattering isn't calculated. A light atom's force constants and own wavenumbers are with every other atom held, along its three principal axes, and aren't lines of a spectrum. Its quartiles are those of the wavenumbers among which its kinetic energy along that axis is shared once all atoms move. Inside the host's bands these are rough, since they rest mostly on the perfect crystal's force constants, and are no sharp lines. A small v is a vacancy.", "structure_in_r²SCAN": {"shape": "One H lies between the sites, with 1 O at 0.97 Å. One Sc lies on a 7-fold site of Hf, with 7 O at 2.09 to 2.26 Å and 1 H at 2.37 Å. Those two atoms are 2.37 Å apart.", "point_group": "C1", "atoms_Å": {"H#1": "0.000 0.000 0.000", "O#2": "-0.763 -0.470 -0.373", "Sc#3": "0.079 -2.342 0.326", "Hf#4": "-0.307 0.553 -2.357", "O#5": "1.048 1.454 -0.996"}, "largest_force_left_eV/Å": 0.01}, "electrons_in_r²SCAN": {"net_spin_μB": 0, "least_gap_within_one_spin_at_the_k_point_eV": 5.04, "energies_of_other_net_spins_above_it_unrelaxed_eV": {"2 μB": 5.05}}, "top_of_the_host's_phonon_bands_in_r²SCAN": "786 cm⁻¹, from the force constants of a perfect cell of 144 sites. Those lack the long-range field of the longest longitudinal optical waves, which may lie higher, or in a gap. Without that field a gap among the optical bands can also close, and a mode in it then isn't listed.", "local_modes": [{"r²SCAN_wavenumber_cm⁻¹": 3621, "degeneracy": 1, "lies": "360% above the host's phonon bands", "motion": "It mainly stretches O#2–H#1.", "shares_of_its_kinetic_energy": {"H#1": 0.94, "O#2": 0.06}, "moves_for_a_longest_of_1": {"H#1": "0.78 0.48 0.40", "O#2": "-0.05 -0.03 -0.02"}, "changes_of_bonds_with_those_moves": {"H#1–O#2": 1.06, "H#1–Sc#3": 0.4, "H#1–Hf#4": 0.37}, "isotopes_in_r²SCAN": [{"change": "D in place of H at H#1", "wavenumber_cm⁻¹": 2633, "shift_cm⁻¹": -988.9, "ratio_of_H's_to_D's": 1.376}, {"change": "¹⁸O in place of ¹⁶O at O#2", "wavenumber_cm⁻¹": 3610, "shift_cm⁻¹": -11.2}], "anharmonic_in_r²SCAN": {"fundamental_cm⁻¹": 3448, "change_from_the_harmonic_%": -4.8, "first_overtone_cm⁻¹": 6717, "fundamental_with_D_cm⁻¹": 2542, "ratio_of_H's_to_D's": 1.357, "change_in_O#2–H#1_in_Å_and_energy_in_eV": ["-0.252 2.917", "-0.126 0.499", "0.000 0.000", "0.126 0.273", "0.252 0.838", "0.378 1.465", "0.504 2.053"]}, "by_method_cm⁻¹": {"r²SCAN": 3621, "HSE06": 3694, "PBEsol": 3429, "RPBE": 3533}, "methods'_range_as_%_of_their_mean": 7.4}, {"r²SCAN_wavenumber_cm⁻¹": 893, "degeneracy": 1, "lies": "14% above the host's phonon bands", "motion": "H#1 moves across its bond to O#2: a bend, or wag.", "shares_of_its_kinetic_energy": {"H#1": 0.89, "O#2": 0.04}, "moves_for_a_longest_of_1": {"H#1": "-0.21 0.79 -0.57", "O#2": "0.01 -0.05 0.02"}, "changes_of_bonds_with_those_moves": {"H#1–Sc#3": 0.88, "H#1–Hf#4": -0.76}, "isotopes_in_r²SCAN": [{"change": "D in place of H at H#1", "no_value": "It then mixes with other modes, or no longer counts as local."}, {"change": "¹⁸O in place of ¹⁶O at O#2", "wavenumber_cm⁻¹": 891, "shift_cm⁻¹": -1.9}], "by_method_cm⁻¹": {"r²SCAN": 893, "HSE06": 914, "PBEsol": 858, "RPBE": 868}, "methods'_range_as_%_of_their_mean": 6.4}, {"r²SCAN_wavenumber_cm⁻¹": 799, "degeneracy": 1, "lies": "2% above the host's phonon bands, but so near them that the longest longitudinal optical waves, which the cell lacks, may reach it", "motion": "H#1 moves across its bond to O#2: a bend, or wag.", "shares_of_its_kinetic_energy": {"H#1": 0.66, "O#2": 0.07}, "moves_for_a_longest_of_1": {"H#1": "-0.58 0.35 0.74", "O#2": "0.06 -0.04 -0.04"}, "changes_of_bonds_with_those_moves": {"H#1–Sc#3": 0.26, "H#1–Hf#4": 0.57}, "isotopes_in_r²SCAN": [{"change": "D in place of H at H#1", "no_value": "It then mixes with other modes, or no longer counts as local."}], "by_method_cm⁻¹": {"r²SCAN": 799, "HSE06": 809, "PBEsol": 769, "RPBE": 783}, "methods'_range_as_%_of_their_mean": 5.1}], "light_atoms_in_r²SCAN": [{"atom": "H#1", "neighbours_Å": {"O#2": 0.971, "Sc#3": 2.366, "Hf#4": 2.441}, "nearest_N_O_or_F_that_it_faces": "O#5, at 2.05 Å from it and 2.71 Å from O#2, with an angle of 124° at the H", "principal_axes": [{"axis": "-0.78 -0.48 -0.40", "force_constant_eV/Å²": 45.9, "own_wavenumber_cm⁻¹": 3520, "quartiles_cm⁻¹": [3620, 3620, 3620]}, {"axis": "0.18 -0.78 0.60", "force_constant_eV/Å²": 2.76, "own_wavenumber_cm⁻¹": 864, "quartiles_cm⁻¹": [890, 890, 890]}, {"axis": "-0.60 0.39 0.70", "force_constant_eV/Å²": 2.09, "own_wavenumber_cm⁻¹": 751, "quartiles_cm⁻¹": [740, 800, 800]}], "harmonic_zero_point_energy_saved_by_D_meV": 91}], "bonds_by_method_Å": {"H#1–O#2": {"r²SCAN": 0.971, "HSE06": 0.967, "PBEsol": 0.988, "RPBE": 0.977}, "H#1···O#5": {"r²SCAN": 2.05, "HSE06": 2.048, "PBEsol": 2.014, "RPBE": 2.034}}, "host_crystal": {"primitive_cell_Å": ["0.0000 5.0301 0.0000", "0.0000 0.0000 5.0588", "5.2461 0.0000 0.0000"], "supercell_matrices": {"96 sites": [[0, 0, 2], [1, 2, 0], [-2, 0, 1]]}}, "run_times": ["r²SCAN relaxation, force constants and local modes, in VASP, in the small cell (97 atoms): 5,265 s on 16 vCPUs (AMD EPYC).", "HSE06 relaxation and displacements, in VASP, in the small cell (97 atoms): 8,905 s on 32 vCPUs (AMD EPYC).", "PBEsol relaxation and displacements, in VASP, in the small cell (97 atoms): 940 s on 16 vCPUs (Intel Xeon).", "RPBE relaxation and displacements, in VASP, in the small cell (97 atoms): 1,030 s on 16 vCPUs (Intel Xeon).", "r²SCAN single point at another spin, in VASP, in the small cell (97 atoms): 415 s on 32 vCPUs (AMD EPYC)."]}